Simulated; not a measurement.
{"material": "F-43m GaN(110) on Fd-3m La₂Zr₂O₇(110)", "family": "junctions of semiconductors and insulators", "design": {"substrate": "La2Zr2O7", "film": "GaN F-43m", "fit": 1}, "method": "One abrupt interface between two stoichiometric slabs in vacuum, at 0 K, with the film strained to the substrate. Indices are on the axes of each space group's standard setting. Each crystal was relaxed beforehand in r²SCAN+rVV10 in VASP. The learned potential PET-MAD ranked its faces and endings, and with D3 chose the arrangement, and but for magnetic metals and some other magnets set the film's thinning and inner displacements and each slab's far face, which DFT holds as they are. r²SCAN+rVV10 in our DFT code (PAW, 480 eV, dipole correction) relaxed up to 6 Å on each side of the interface, and the same atoms of each slab alone, for up to three pairs of endings. The values are those of the pair with the highest work of separation less the cost of its two cuts, which is the potential's less what the bare slabs gain in DFT. Band edges are those of the unstrained bulk crystals in HSE06, plus any spin–orbit shift from r²SCAN in VASP, lined up by the atoms' potentials in each slab's middle, and followed to the interface along any field there.", "check_against_measurements": {"summary": "The valence offsets were compared with published measurements on 103 pairs, whatever face was measured, and the conduction offsets on 40, many of them derived from measured gaps. They were 0.91 and 0.93 eV off (root mean square). Half of the valence offsets were within 0.38 eV, but 19 missed by over 1 eV, and the worst by 3.9 eV. Sorted afterwards, those with a face that is said to be made neutral by a partly filled plane, or with a warning of a field, did no better than predicting no change, and those with a gap of over 6 eV were about 1.2 eV off. The work and the dipole are unchecked. About a fifth of the library was added after this comparison: most of its magnets, ordered alloys and semimetals, every crystal of over 24 atoms, and those with Pr, Nd or a noble gas.", "properties": {"valence offset": {"bar": "missed, with a mean error in a change of 0.92 eV, against a bar of 0.35 and 1.76 for predicting no change", "least_change_taken_as_resolved": "0.95 eV"}, "conduction offset": {"bar": "missed, with a mean error in a change of 0.70 eV, against a bar of 0.35 and 1.42 for predicting no change", "least_change_taken_as_resolved": "0.95 eV"}}}, "known_limit": "Our DFT code often warns that a k-mesh, which is shifted off Γ, lacks the crystal's symmetry. For 107 bulk crystals with that warning, the HSE06 gaps were within 0.1 eV of VASP's. Its effect on the slabs is untested.", "warnings": ["Nothing tests how far the two crystals would react in time, or whether this interface could be grown. Other faces, endings or oxygen contents can give very different values."], "caution": "Some of these results are doubtful; see the notes after them.", "substrate": {"formula": "La2Zr2O7", "space_group": "Fd-3m", "lattice_lengths_A": [10.784, 10.784, 10.784], "face": "(110)", "cells_in_the_ending": 1, "outer_planes_before_relaxing": "O₂, LaZr at 0.3 Å, O₂ at 0.7 Å, La₂Zr₂O₆ at 2.2 Å (the cut goes through a plane of O₄, and leaves it partly filled, with O₂)", "on_the_relaxed_bare_face": "each element's outermost atom lies at a depth of 0.0 Å for O, 0.2 Å for La and 0.3 Å for Zr", "hse06_gap_eV": 5.55, "r2scan_rvv10_gap_without_spin_orbit_coupling_eV": 4.49, "spin_orbit_coupling_included": true, "bare_ionisation_energy_eV": 6.64, "bare_electron_affinity_eV": 1.1}, "film": {"formula": "GaN", "space_group": "F-43m", "lattice_lengths_A": [4.497, 4.497, 4.497], "face": "(110)", "cells_in_the_ending": 1, "outer_planes_before_relaxing": "GaN, GaN at 1.6 Å", "on_the_relaxed_bare_face": "each element's outermost atom lies at a depth of 0.0 Å for N and 0.2 Å for Ga", "note": "The lattice lengths are the unstrained crystal's, and the bare levels the strained film's.", "hse06_gap_eV": 3.0, "r2scan_rvv10_gap_without_spin_orbit_coupling_eV": 2.14, "spin_orbit_coupling_included": true, "bare_ionisation_energy_eV": 6.64, "bare_electron_affinity_eV": 3.63}, "fit": "6 cells of GaN(110) on 1 of La₂Zr₂O₇(110), with [1-1-1] along [1-10], in 82.2 Å² and 254 atoms; the film is strained by −2.1% and −2.1% in the plane and +1.3% along its normal", "values": {"valence_offset_eV": 0.91, "conduction_offset_eV": -1.63, "work_of_separation_J_per_m2": 1.01, "shortest_distance_across_A": 1.89, "interface_dipole_eV": 0.9, "alignment": "straddling (type I), with the lower conduction edge in GaN and the higher valence edge in GaN"}, "standard_errors": {}, "definitions": {"valence_offset_eV": "The film's valence edge less the substrate's.", "conduction_offset_eV": "The film's conduction edge less the substrate's.", "work_of_separation_J_per_m2": "The energy to part the interface into two relaxed slabs, with the film still strained.", "shortest_distance_across_A": "The shortest distance between an atom of the substrate and one of the film.", "interface_dipole_eV": "How far joining raises the film's levels against the substrate's, from where a common vacuum level puts them."}, "search": ["the learned potential PET-MAD, with D3's dispersion, relaxed 32 placings, and has a work of separation of 1.03 J/m² for this one", "La₂Zr₂O₇ ends, before relaxing and in one cell of its face, in O₂, LaZr at 0.3 Å, O₂ at 0.7 Å, La₂Zr₂O₆ at 2.2 Å (the cut goes through a plane of O₄, and leaves it partly filled, with O₂)", "GaN ends, before relaxing and in one cell of its face, in GaN, GaN at 1.6 Å"], "other_endings": [], "bonding": "shortest distance across 1.89 Å (Ga–O, the film's atom first); contacts within 1.17 times their covalent radii and 0.7 Å of both atoms' shortest: Ga–O 2.4 per nm² at 1.89 Å, N–Zr 1.2 per nm² at 2.23 Å, N–La 3.6 per nm² at 2.81–3.20 Å, Ga–La 1.2 per nm² at 3.10 Å", "structure": {"cell_A": [[7.625, 0.0, 0.0], [0.0, 10.784, 0.0], [0.0, 0.0, 53.76]], "symbols": "O O La Zr O O La La Zr Zr O O O O O O O O O O La La Zr Zr O O O O La La Zr Zr O O O O O O O O O O La La Zr Zr O O O O La La Zr Zr O O O O O O O O O O La La Zr Zr O O O O La La Zr Zr O O O O O O O O O O La La Zr Zr O O O O La La Zr Zr O O O O O O O O La Zr O O Ga N Ga N Ga N Ga N Ga N Ga N Ga N Ga N Ga N Ga N Ga N Ga N Ga N Ga N Ga N Ga N Ga N Ga N Ga N Ga N Ga N Ga N Ga N Ga N Ga N Ga N Ga N Ga N Ga N Ga N Ga N Ga N Ga N Ga N Ga N Ga N Ga N Ga N Ga N Ga N Ga N Ga N Ga N Ga N Ga N Ga N Ga N Ga N Ga N Ga N Ga N Ga N Ga N Ga N Ga N Ga N Ga N Ga N Ga N Ga N Ga N Ga N Ga N Ga N Ga N Ga N Ga N Ga N Ga N Ga N Ga N Ga N", "substrate_atoms": 110, "positions_from_the_learned_potential_A": [[5.93, 8.13, 7.45], [1.7, 8.14, 7.44], [3.81, 9.62, 7.67], [7.62, 9.26, 7.77], [1.49, 0.01, 8.0], [6.13, 0.01, 7.99], [1.93, 6.74, 9.45], [5.7, 6.74, 9.44], [1.81, 1.2, 9.61], [5.82, 1.2, 9.61], [3.81, 8.34, 9.48], [0.0, 5.55, 9.6], [0.0, 2.13, 9.54], [3.81, 0.68, 9.32], [0.0, 8.57, 9.6], [3.81, 5.23, 9.53], [1.6, 10.75, 11.13], [2.25, 2.71, 10.99], [5.37, 2.71, 10.98], [6.03, 10.75, 11.14], [7.62, 4.05, 11.29], [3.81, 9.31, 11.52], [7.62, 9.36, 11.51], [3.81, 4.12, 11.29], [6.03, 8.11, 11.77], [5.38, 5.39, 11.8], [2.24, 5.39, 11.8], [1.6, 8.11, 11.78], [5.72, 1.35, 13.33], [1.91, 1.35, 13.33], [5.72, 6.74, 13.33], [1.91, 6.74, 13.33], [0.0, 2.7, 13.33], [3.81, 0.0, 13.33], [3.81, 7.63, 13.33], [0.0, 5.85, 13.33], [3.81, 3.16, 13.33], [0.0, 10.32, 13.33], [5.39, 5.39, 14.91], [6.05, 8.09, 14.91], [1.58, 8.09, 14.91], [2.23, 5.39, 14.91], [3.81, 9.44, 15.24], [0.0, 4.04, 15.24], [3.81, 4.04, 15.24], [0.0, 9.44, 15.24], [2.23, 2.7, 15.57], [1.58, 0.0, 15.57], [6.05, 0.0, 15.57], [5.39, 2.7, 15.57], [1.91, 6.74, 17.15], [5.72, 6.74, 17.15], [1.91, 1.35, 17.15], [5.72, 1.35, 17.15], [3.81, 8.09, 17.15], [0.0, 5.39, 17.15], [0.0, 2.23, 17.15], [3.81, 0.46, 17.15], [0.0, 8.55, 17.15], [3.81, 4.93, 17.15], [1.58, 0.0, 18.73], [2.23, 2.7, 18.73], [5.39, 2.7, 18.73], [6.05, 0.0, 18.73], [0.0, 4.04, 19.05], [3.81, 9.44, 19.05], [0.0, 9.44, 19.05], [3.81, 4.04, 19.05], [6.05, 8.09, 19.38], [5.39, 5.39, 19.38], [2.23, 5.39, 19.38], [1.58, 8.09, 19.38], [5.72, 1.35, 20.96], [1.91, 1.35, 20.96], [5.72, 6.74, 20.96], [1.91, 6.74, 20.96], [0.0, 2.7, 20.96], [3.81, 0.0, 20.96], [3.81, 7.63, 20.96], [0.0, 5.85, 20.96], [3.81, 3.16, 20.96], [0.0, 10.32, 20.96], [5.41, 5.43, 22.56], [6.02, 8.12, 22.51], [1.56, 8.22, 22.35], [2.32, 5.41, 22.44], [3.74, 9.19, 22.82], [0.05, 4.17, 22.93], [3.83, 4.16, 23.0], [7.61, 9.37, 22.83], [2.17, 2.81, 23.18], [1.63, 0.03, 23.14], [5.98, 0.0, 23.2], [5.38, 2.71, 23.24], [2.03, 6.52, 25.57], [5.81, 6.69, 24.91], [1.75, 1.38, 24.57], [5.78, 1.29, 24.67], [3.81, 8.25, 24.93], [0.16, 5.56, 24.67], [7.56, 2.24, 24.81], [3.74, 1.18, 25.14], [0.01, 8.52, 24.7], [3.87, 5.13, 24.86], [1.32, 0.01, 26.0], [5.97, 10.52, 26.14], [3.57, 10.1, 26.6], [0.04, 9.28, 26.55], [7.21, 7.23, 26.97], [1.96, 8.53, 27.09], [0.35, 8.75, 46.08], [2.16, 8.89, 46.32], [5.32, 9.81, 44.71], [7.23, 9.8, 44.66], [0.24, 8.91, 43.04], [7.24, 7.1, 43.07], [5.31, 9.82, 41.45], [7.23, 9.8, 41.45], [0.23, 8.92, 39.84], [7.23, 7.11, 39.84], [0.23, 0.83, 38.23], [7.23, 9.8, 38.23], [0.23, 8.92, 36.62], [2.15, 8.9, 36.62], [5.31, 9.82, 35.01], [7.23, 9.8, 35.01], [0.25, 8.91, 33.42], [7.24, 7.1, 33.39], [5.34, 9.79, 31.89], [7.25, 9.81, 31.82], [0.28, 8.86, 30.26], [7.21, 7.1, 30.14], [5.48, 9.64, 28.98], [7.29, 9.84, 28.68], [0.35, 3.36, 46.08], [2.16, 3.5, 46.32], [5.32, 4.42, 44.71], [7.23, 4.41, 44.66], [0.24, 3.52, 43.04], [7.24, 1.71, 43.07], [5.31, 4.43, 41.45], [7.23, 4.41, 41.45], [0.23, 3.53, 39.84], [7.23, 1.71, 39.84], [0.23, 6.23, 38.23], [7.23, 4.41, 38.23], [0.23, 3.53, 36.62], [2.15, 3.51, 36.62], [5.31, 4.43, 35.01], [7.23, 4.41, 35.01], [0.22, 3.55, 33.39], [7.22, 1.73, 33.41], [5.3, 4.45, 31.79], [7.22, 4.41, 31.77], [0.22, 3.6, 30.1], [7.25, 1.76, 30.21], [5.44, 4.24, 28.75], [7.22, 4.43, 28.5], [2.89, 10.55, 46.08], [4.7, 10.69, 46.32], [0.24, 0.82, 44.71], [2.15, 0.82, 44.66], [2.78, 10.71, 43.04], [2.16, 8.89, 43.07], [0.23, 0.83, 41.45], [2.15, 0.81, 41.45], [2.77, 10.72, 39.84], [2.15, 8.9, 39.84], [2.77, 2.63, 38.23], [2.15, 0.81, 38.23], [2.77, 10.72, 36.62], [4.69, 10.7, 36.62], [0.23, 0.83, 35.01], [2.15, 0.81, 35.01], [2.77, 10.71, 33.42], [2.16, 8.89, 33.4], [0.24, 0.84, 31.85], [2.15, 0.81, 31.81], [2.81, 10.66, 30.26], [2.17, 8.87, 30.23], [0.44, 0.72, 28.89], [2.26, 0.76, 28.6], [2.89, 5.15, 46.08], [4.7, 5.3, 46.32], [0.24, 6.21, 44.71], [2.15, 6.21, 44.66], [2.78, 5.32, 43.04], [2.16, 3.5, 43.07], [0.23, 6.23, 41.45], [2.15, 6.21, 41.45], [2.77, 5.33, 39.84], [2.15, 3.51, 39.84], [2.77, 8.02, 38.23], [2.15, 6.21, 38.23], [2.77, 5.33, 36.62], [4.69, 5.31, 36.62], [0.23, 6.23, 35.01], [2.15, 6.21, 35.01], [2.76, 5.33, 33.39], [2.14, 3.51, 33.41], [0.22, 6.22, 31.76], [2.15, 6.18, 31.75], [2.73, 5.32, 30.07], [2.13, 3.5, 30.19], [0.19, 6.22, 28.45], [2.12, 6.11, 28.44], [5.44, 1.56, 46.08], [7.24, 1.7, 46.32], [2.78, 2.62, 44.71], [4.69, 2.61, 44.66], [5.32, 1.73, 43.04], [4.7, 10.69, 43.07], [2.77, 2.63, 41.45], [4.69, 2.61, 41.45], [5.31, 1.73, 39.84], [4.69, 10.7, 39.84], [5.31, 4.43, 38.23], [4.69, 2.61, 38.23], [5.31, 1.73, 36.62], [7.23, 1.71, 36.62], [2.77, 2.63, 35.01], [4.69, 2.61, 35.01], [5.31, 1.75, 33.4], [4.69, 10.71, 33.43], [2.77, 2.64, 31.83], [4.69, 2.62, 31.78], [5.34, 1.75, 30.18], [4.72, 10.73, 30.29], [2.93, 2.46, 28.84], [4.72, 2.55, 28.5], [5.44, 6.95, 46.08], [7.24, 7.09, 46.32], [2.78, 8.01, 44.71], [4.69, 8.01, 44.66], [5.32, 7.12, 43.04], [4.7, 5.3, 43.07], [2.77, 8.02, 41.45], [4.69, 8.0, 41.45], [5.31, 7.12, 39.84], [4.69, 5.31, 39.84], [5.31, 9.82, 38.23], [4.69, 8.0, 38.23], [5.31, 7.12, 36.62], [7.23, 7.11, 36.62], [2.77, 8.02, 35.01], [4.69, 8.0, 35.01], [5.33, 7.11, 33.4], [4.68, 5.31, 33.4], [2.8, 7.98, 31.82], [4.71, 7.98, 31.78], [5.3, 7.11, 30.1], [4.65, 5.31, 30.13], [2.74, 7.86, 28.67], [4.61, 8.1, 28.52]], "relaxed_positions_A": [[5.93, 8.13, 7.45], [1.7, 8.14, 7.44], [3.81, 9.62, 7.67], [7.62, 9.26, 7.77], [1.49, 0.01, 8.0], [6.13, 0.01, 7.99], [1.93, 6.74, 9.45], [5.7, 6.74, 9.44], [1.81, 1.2, 9.61], [5.82, 1.2, 9.61], [3.81, 8.34, 9.48], [0.0, 5.55, 9.6], [0.0, 2.13, 9.54], [3.81, 0.68, 9.32], [0.0, 8.57, 9.6], [3.81, 5.23, 9.53], [1.6, 10.75, 11.13], [2.25, 2.71, 10.99], [5.37, 2.71, 10.98], [6.03, 10.75, 11.14], [7.62, 4.05, 11.29], [3.81, 9.31, 11.52], [7.62, 9.36, 11.51], [3.81, 4.12, 11.29], [6.03, 8.11, 11.77], [5.38, 5.39, 11.8], [2.24, 5.39, 11.8], [1.6, 8.11, 11.78], [5.72, 1.35, 13.33], [1.91, 1.35, 13.33], [5.72, 6.74, 13.33], [1.91, 6.74, 13.33], [0.0, 2.7, 13.33], [3.81, 0.0, 13.33], [3.81, 7.63, 13.33], [0.0, 5.85, 13.33], [3.81, 3.16, 13.33], [0.0, 10.32, 13.33], [5.39, 5.39, 14.91], [6.05, 8.09, 14.91], [1.58, 8.09, 14.91], [2.23, 5.39, 14.91], [3.81, 9.44, 15.24], [0.0, 4.04, 15.24], [3.81, 4.04, 15.24], [0.0, 9.44, 15.24], [2.23, 2.7, 15.57], [1.58, 0.0, 15.57], [6.05, 0.0, 15.57], [5.39, 2.7, 15.57], [1.91, 6.74, 17.15], [5.72, 6.74, 17.15], [1.91, 1.35, 17.15], [5.72, 1.35, 17.15], [3.81, 8.09, 17.15], [0.0, 5.39, 17.15], [0.0, 2.23, 17.15], [3.81, 0.46, 17.15], [0.0, 8.55, 17.15], [3.81, 4.93, 17.15], [1.58, 0.0, 18.73], [2.23, 2.7, 18.73], [5.39, 2.7, 18.73], [6.05, 0.0, 18.73], [0.0, 4.04, 19.05], [3.81, 9.44, 19.05], [0.0, 9.44, 19.05], [3.81, 4.04, 19.05], [6.05, 8.09, 19.38], [5.39, 5.39, 19.38], [2.23, 5.39, 19.38], [1.58, 8.09, 19.38], [5.72, 1.35, 20.96], [1.91, 1.35, 20.96], [5.72, 6.74, 20.96], [1.91, 6.74, 20.96], [0.0, 2.7, 20.96], [3.81, 0.0, 20.96], [3.81, 7.63, 20.96], [0.0, 5.85, 20.96], [3.81, 3.16, 20.96], [0.0, 10.32, 20.96], [5.4, 5.42, 22.55], [6.03, 8.11, 22.52], [1.56, 8.19, 22.41], [2.31, 5.43, 22.49], [3.77, 9.22, 22.79], [0.02, 4.14, 22.91], [3.82, 4.14, 22.98], [7.62, 9.38, 22.82], [2.16, 2.8, 23.18], [1.63, 0.02, 23.15], [5.98, -0.01, 23.23], [5.38, 2.7, 23.26], [2.01, 6.57, 25.34], [5.79, 6.7, 24.86], [1.74, 1.38, 24.58], [5.78, 1.29, 24.7], [3.81, 8.28, 24.91], [0.12, 5.56, 24.65], [7.55, 2.24, 24.83], [3.73, 1.17, 25.14], [-0.0, 8.52, 24.71], [3.85, 5.14, 24.85], [1.29, 0.01, 26.03], [5.95, 10.53, 26.22], [3.55, 10.07, 26.58], [0.03, 9.26, 26.57], [7.17, 7.22, 26.99], [1.94, 8.49, 27.08], [0.37, 8.74, 46.1], [2.17, 8.88, 46.34], [5.34, 9.8, 44.73], [7.25, 9.8, 44.69], [0.25, 8.91, 43.06], [7.26, 7.09, 43.09], [5.33, 9.81, 41.48], [7.25, 9.79, 41.48], [0.25, 8.92, 39.87], [7.25, 7.1, 39.87], [0.25, 0.83, 38.25], [7.25, 9.79, 38.25], [0.25, 8.92, 36.64], [2.17, 8.9, 36.64], [5.33, 9.81, 35.03], [7.25, 9.79, 35.03], [0.26, 8.9, 33.44], [7.26, 7.09, 33.41], [5.35, 9.79, 31.89], [7.27, 9.8, 31.84], [0.3, 8.86, 30.27], [7.23, 7.1, 30.15], [5.5, 9.67, 28.96], [7.31, 9.84, 28.7], [0.37, 3.35, 46.1], [2.17, 3.49, 46.34], [5.34, 4.41, 44.73], [7.25, 4.4, 44.69], [0.25, 3.52, 43.06], [7.26, 1.7, 43.09], [5.33, 4.42, 41.48], [7.25, 4.4, 41.48], [0.25, 3.52, 39.87], [7.25, 1.71, 39.87], [0.25, 6.22, 38.25], [7.25, 4.4, 38.25], [0.25, 3.52, 36.64], [2.17, 3.5, 36.64], [5.33, 4.42, 35.03], [7.25, 4.4, 35.03], [0.24, 3.54, 33.41], [7.25, 1.72, 33.43], [5.32, 4.45, 31.8], [7.24, 4.41, 31.8], [0.24, 3.6, 30.13], [7.27, 1.75, 30.22], [5.45, 4.25, 28.75], [7.25, 4.42, 28.53], [2.91, 10.54, 46.1], [4.72, 10.68, 46.34], [0.25, 0.82, 44.73], [2.16, 0.81, 44.69], [2.79, 10.71, 43.06], [2.17, 8.89, 43.09], [0.25, 0.83, 41.48], [2.17, 0.81, 41.48], [2.79, 10.71, 39.87], [2.17, 8.9, 39.87], [2.79, 2.62, 38.25], [2.17, 0.81, 38.25], [2.79, 10.71, 36.64], [4.71, 10.69, 36.64], [0.25, 0.83, 35.03], [2.17, 0.81, 35.03], [2.79, 10.7, 33.44], [2.18, 8.89, 33.43], [0.26, 0.84, 31.85], [2.17, 0.8, 31.84], [2.82, 10.66, 30.26], [2.19, 8.87, 30.24], [0.44, 0.74, 28.85], [2.27, 0.76, 28.61], [2.91, 5.15, 46.1], [4.72, 5.29, 46.34], [0.25, 6.21, 44.73], [2.16, 6.2, 44.69], [2.79, 5.31, 43.06], [2.17, 3.5, 43.09], [0.25, 6.22, 41.48], [2.17, 6.2, 41.48], [2.79, 5.32, 39.87], [2.17, 3.5, 39.87], [2.79, 8.02, 38.25], [2.17, 6.2, 38.25], [2.79, 5.32, 36.64], [4.71, 5.3, 36.64], [0.25, 6.22, 35.03], [2.17, 6.2, 35.03], [2.77, 5.33, 33.41], [2.16, 3.51, 33.43], [0.23, 6.22, 31.77], [2.16, 6.18, 31.79], [2.74, 5.32, 30.1], [2.15, 3.49, 30.22], [0.22, 6.21, 28.44], [2.13, 6.09, 28.49], [5.45, 1.55, 46.1], [7.26, 1.7, 46.34], [2.79, 2.61, 44.73], [4.7, 2.61, 44.69], [5.34, 1.72, 43.06], [4.71, 10.69, 43.09], [2.79, 2.62, 41.48], [4.71, 2.61, 41.48], [5.33, 1.73, 39.87], [4.71, 10.69, 39.87], [5.33, 4.42, 38.25], [4.71, 2.61, 38.25], [5.33, 1.73, 36.64], [7.25, 1.71, 36.64], [2.79, 2.62, 35.03], [4.71, 2.61, 35.03], [5.33, 1.74, 33.42], [4.71, 10.71, 33.44], [2.79, 2.63, 31.84], [4.71, 2.62, 31.81], [5.36, 1.75, 30.19], [4.73, 10.74, 30.29], [2.94, 2.47, 28.84], [4.74, 2.56, 28.54], [5.45, 6.95, 46.1], [7.26, 7.09, 46.34], [2.79, 8.01, 44.73], [4.7, 8.0, 44.69], [5.34, 7.11, 43.06], [4.71, 5.29, 43.09], [2.79, 8.02, 41.48], [4.71, 8.0, 41.48], [5.33, 7.12, 39.87], [4.71, 5.3, 39.87], [5.33, 9.81, 38.25], [4.71, 8.0, 38.25], [5.33, 7.12, 36.64], [7.25, 7.1, 36.64], [2.79, 8.02, 35.03], [4.71, 8.0, 35.03], [5.34, 7.11, 33.42], [4.7, 5.3, 33.42], [2.81, 7.98, 31.83], [4.73, 7.98, 31.8], [5.31, 7.13, 30.1], [4.67, 5.32, 30.16], [2.74, 7.84, 28.66], [4.62, 8.13, 28.53]], "largest_force_eV_per_A": 0.058}, "notes_on_the_results": {"warnings": ["La₂Zr₂O₇'s bare levels, and so the dipole, are those of its partly filled plane, and may be far from a real surface's. So may the line-up, where the crystals hardly bond.", "The joined cell has rearranged, moving an atom of O in La₂Zr₂O₇ by 1.4 Å, and another search could end elsewhere."]}, "run_times": ["structure search with the learned potential PET-MAD and D3 (254 atoms): 852 s on 16 vCPUs (AMD EPYC).", "r²SCAN+rVV10 potentials and edges of a bulk crystal in our DFT code, 2 runs (2 to 22 atoms): 6 to 9 s each on 16 vCPUs (AMD EPYC).", "HSE06 band edges of a bulk crystal in our DFT code (22 atoms): 13 s on 60 vCPUs (AMD EPYC).", "HSE06 band edges of a bulk crystal in our DFT code (2 atoms): 4 s on 16 vCPUs (AMD EPYC).", "r²SCAN+rVV10 relaxation of a slab in our DFT code, 3 runs (110 to 254 atoms): 75 to 1,315 s each on 16 vCPUs (AMD EPYC, Intel Xeon).", "r²SCAN+rVV10 single point of a slab in our DFT code, 3 runs (110 to 254 atoms): 64 to 720 s each on 16 vCPUs (AMD EPYC, Intel Xeon)."]}